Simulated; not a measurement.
{"property": "how strain changes a point defect's energies", "host": "bixbyite Y2O3", "formula": "Y2O3", "defect": "Ge on a site of Y paired with Hf on a site of Y", "symbol": "Ge_Y–Hf_Y", "method": "Plane-wave PAW DFT in our DFT code, in a supercell of 160 sites with one k-point away from Γ, Gaussian smearing of 0.01 eV and no symmetry, at 0 K and without vibrations, dispersion or spin–orbit coupling. Each charge starts from its own lowest site, structure and spin, which a search of many sites, rebonded shapes and random moves had found in r²SCAN and HSE06, without strain and with an older build. HSE06 relaxed the atoms to 0.005 eV/Å without strain, and to 0.01 at each strain of the series. DD-r²SCAN and r²SCAN each moved the atoms again, without strain. Each method has its own lattice and elastic constants, and its cutoff's middle is 510 eV in HSE06, 570 eV in DD-r²SCAN and 570 eV in r²SCAN. DD-r²SCAN is a dielectric-dependent global hybrid on r²SCAN, whose 26.7% of exact exchange is the inverse of r²SCAN's optical permittivity. Each relaxed cell was searched for lower electronic states, with an open shell's net spin held. A strained one starts from the unstrained structure and magnetic order, so another form may come lower under strain. Dipoles come from the stress less the perfect supercell's, averaged over the defect's own symmetry. Charged formation energies have Kumagai and Oba's correction, with r²SCAN's static permittivity and its slope in the strain. Their dipoles take the band edge's own slope, in place of the program's estimated offset.", "known_error": "Against measurements, and as a share of their mean size, HSE06 missed the volumes of 12 dopants in Si, Ge, GaAs and diamond by 20% on average, the pressure shifts of 16 levels in Si, Ge, GaAs and InP by 19%, and the traceless dipoles of 6 defects in Si and diamond by 26%, with every clear sign right. Most of those levels' shifts are largely the band's own. No other host was checked, and so no oxide or nitride.", "definitions": "Strain and stress are positive in tension. The conventional cell's a lies along x and its b in the plane of x and y, and tensors are listed as xx, yy, zz, yz, xz and xy. The elastic dipole is minus the formation energy's slope in the strain, with the atoms' chemical potentials fixed. The relaxation volume is that energy's slope in the pressure, where 1 Å³ is 6.24 meV/GPa. It's the crystal's change of volume at a fixed number of sites. An atom's listed neighbours are only its nearest, and may leave out bonds that are over about a tenth longer. A charged defect's values depend on where its electrons go, and have the Fermi level tied to the valence band's top unless they name the conduction band. Where a strain splits either edge, dipoles and slopes take its mean, while the series takes the highest valence state and the lowest conduction one. Under biaxial strain the crystal is a film on the named plane with a free face, and under uniaxial stress a bar along the named direction with free sides, both by linear elasticity. Slopes are for the printed orientation under each equivalent plane or direction. The series takes at each sign the one that lowers the energy most, as if the defect could turn. Each charge is oriented and turned by itself, so the difference of two charges' printed slopes needn't be a level's. The values hold only for the printed form and its copies under the host's symmetry. Any form on an unlike site or along an unlike bond wasn't strained, though it can lie close in energy and have slopes of the other sign.", "notes": ["By the search it can also take the charge +2, at which it wasn't strained.", "All the methods share a supercell and k-point that needn't have the host's symmetry. Where an unpaired electron has nearly equal orbitals to choose from, that can pick one or turn the dipole."], "host_crystal": {"space_group": "Ia-3", "a_b_c_Å": {"HSE06": [10.587, 10.587, 10.587], "DD-r²SCAN": [10.566, 10.566, 10.566], "r²SCAN": [10.609, 10.609, 10.609]}, "volume_per_atom_Å3": {"HSE06": 14.83, "DD-r²SCAN": 14.75, "r²SCAN": 14.93}, "bulk_modulus_GPa": {"HSE06": 149, "DD-r²SCAN": 156, "r²SCAN": 149}, "elastic_constants_in_HSE06_GPa": {"C11": 226, "C12": 110, "C44": 76}, "band_gap_eV": {"HSE06": 5.69, "DD-r²SCAN": 6.87, "r²SCAN": 4.67}, "gap_under_pressure_meV_per_GPa": {"HSE06": 28.9, "DD-r²SCAN": 29.2, "r²SCAN": 27.2}, "dipole_to_add_per_unit_charge_for_the_conduction_band_in_HSE06_eV": [4.3, 4.3, 4.3, 0.0, 0.0, 0.0]}, "states": [{"charge": 0, "net_spin_μB": 0, "structure_in_HSE06": {"point_group_within_0.1_Å": "1", "in_words": "One Ge has 3 O at 1.99 to 2.05 Å, and lies 0.39 Å from a site of Y, which in the perfect crystal has 6 neighbours at a mean 2.28 Å. One Hf has 6 O at 1.99 to 2.28 Å, and lies on a site of Y, which in the perfect crystal has 6 neighbours at a mean 2.28 Å. The host's other largest moves are O by 0.51 Å, O by 0.37 Å and O by 0.31 Å.", "nearest_atoms_Å": ["Ge -1.31 -1.42 -0.10", "Hf 1.30 1.42 0.10", "O 0.85 0.16 -1.38", "O -2.14 -2.63 -1.44", "O -2.48 -2.22 1.31", "O -2.37 0.12 -0.93", "O 0.27 0.35 1.56", "O 2.89 0.36 0.99", "O 2.83 2.55 -0.87", "O 0.56 3.02 1.37", "O 0.04 2.67 -1.31", "O 0.53 -2.96 1.33"]}, "Bader_charges_and_volumes_in_HSE06": "Ge +1.34 e and 16.9 Å³; Hf +2.71 e and 10.7 Å³; the perfect host's O -1.49 e and 16.2 Å³; the perfect host's Y +2.23 e and 12.8 Å³", "elastic_dipole_eV": {"HSE06": [-1.3, -2.6, -6.4, 3.0, -0.2, 0.8], "DD-r²SCAN": [-1.5, -3.1, -7.3, 3.3, -0.1, 1.1], "r²SCAN": [-1.9, -3.1, -7.0, 3.0, -0.2, 0.9]}, "relaxation_volume_Å3": {"HSE06": -3.7, "DD-r²SCAN": -4.1, "r²SCAN": -4.3}, "slopes_of_the_formation_energy": {"meV_per_%_of_biaxial_strain": {"(0 0 1)": {"HSE06": -24, "DD-r²SCAN": -27, "r²SCAN": -20}, "(0 1 0)": {"HSE06": 51, "DD-r²SCAN": 58, "r²SCAN": 58}, "(1 0 0)": {"HSE06": 77, "DD-r²SCAN": 89, "r²SCAN": 82}}, "meV_per_%_of_strain_under_uniaxial_stress": {"[1 1 0]": {"HSE06": -19, "DD-r²SCAN": -24, "r²SCAN": -19}, "[1 -1 0]": {"HSE06": 0, "DD-r²SCAN": 2, "r²SCAN": 2}, "[1 0 -1]": {"HSE06": 18, "DD-r²SCAN": 22, "r²SCAN": 21}, "[1 0 1]": {"HSE06": 23, "DD-r²SCAN": 25, "r²SCAN": 26}, "[0 1 -1]": {"HSE06": 66, "DD-r²SCAN": 75, "r²SCAN": 68}, "[0 1 1]": {"HSE06": -5, "DD-r²SCAN": -3, "r²SCAN": -3}}}}, {"charge": -1, "net_spin_μB": 1, "structure_in_HSE06": {"point_group_within_0.04_Å": "1", "in_words": "One Hf has 6 O at 1.97 to 2.22 Å, and lies on a site of Y, which in the perfect crystal has 6 neighbours at a mean 2.28 Å. One Ge has 2 O at 1.91 to 1.94 Å, and lies 0.87 Å from a site of Y, which in the perfect crystal has 6 neighbours at a mean 2.28 Å. The host's other largest moves are O by 0.71 Å, O by 0.36 Å and O by 0.34 Å. The largest moments, in μB, are 0.48 on Ge.", "nearest_atoms_Å": ["Hf -1.51 -1.17 0.24", "Ge 1.50 1.17 -0.24", "O 2.53 2.70 -0.74", "O 2.48 0.41 1.26", "O -0.38 -0.68 -1.29", "O -0.70 0.00 1.72", "O -2.84 0.23 -0.65", "O -0.17 -2.61 1.15", "O -2.93 -2.17 1.56", "O -2.52 -2.55 -1.18", "O -0.16 3.33 1.75"]}, "Bader_charges_and_volumes_in_HSE06": "Hf +2.72 e and 10.4 Å³; Ge +0.73 e and 21.7 Å³", "elastic_dipole_eV": {"HSE06": [3.7, 1.2, -2.4, 3.7, -1.7, 2.0], "DD-r²SCAN": [3.3, 0.6, -3.4, 4.1, -1.8, 2.3], "r²SCAN": [3.0, 0.5, -3.2, 3.8, -1.7, 2.2]}, "relaxation_volume_Å3": {"HSE06": 0.9, "DD-r²SCAN": 0.2, "r²SCAN": 0.1}, "relaxation_volume_with_the_Fermi_level_at_the_conduction_band_Å3": {"HSE06": -3.7, "DD-r²SCAN": -4.5, "r²SCAN": -4.3}, "slopes_of_the_formation_energy": {"meV_per_%_of_biaxial_strain": {"(0 0 1)": {"HSE06": -73, "DD-r²SCAN": -73, "r²SCAN": -67}, "(0 1 0)": {"HSE06": -1, "DD-r²SCAN": 6, "r²SCAN": 8}, "(1 0 0)": {"HSE06": 48, "DD-r²SCAN": 61, "r²SCAN": 57}}, "meV_per_%_of_strain_under_uniaxial_stress": {"[1 1 0]": {"HSE06": -53, "DD-r²SCAN": -56, "r²SCAN": -54}, "[1 -1 0]": {"HSE06": -5, "DD-r²SCAN": -2, "r²SCAN": -1}, "[1 0 -1]": {"HSE06": -21, "DD-r²SCAN": -19, "r²SCAN": -17}, "[1 0 1]": {"HSE06": 20, "DD-r²SCAN": 24, "r²SCAN": 23}, "[0 1 -1]": {"HSE06": 63, "DD-r²SCAN": 73, "r²SCAN": 68}, "[0 1 1]": {"HSE06": -25, "DD-r²SCAN": -24, "r²SCAN": -22}}}}, {"charge": -2, "net_spin_μB": 0, "structure_in_HSE06": {"point_group_within_0.1_Å": "1", "in_words": "One Hf has 6 O at 1.97 to 2.23 Å, and lies on a site of Y, which in the perfect crystal has 6 neighbours at a mean 2.28 Å. One Ge has 2 O at 1.99 to 2.03 Å, and lies 0.85 Å from a site of Y, which in the perfect crystal has 6 neighbours at a mean 2.28 Å. The host's other largest moves are O by 0.71 Å, O by 0.46 Å, O by 0.44 Å and O by 0.39 Å.", "nearest_atoms_Å": ["Hf -1.49 -1.16 0.25", "Ge 1.48 1.16 -0.25", "O -0.35 -0.67 -1.29", "O 2.53 2.77 -0.78", "O 2.51 0.36 1.32", "O -0.74 -0.03 1.78", "O -2.82 0.24 -0.65", "O -0.15 -2.61 1.14", "O -2.92 -2.17 1.55", "O -2.50 -2.54 -1.18", "O -0.59 2.97 -1.53", "O -0.21 3.43 1.80"]}, "Bader_charges_and_volumes_in_HSE06": "Hf +2.71 e and 10.4 Å³; Ge +0.21 e and 24.8 Å³", "elastic_dipole_eV": {"HSE06": [7.0, 5.8, 1.5, 4.2, -2.5, 0.9], "DD-r²SCAN": [6.5, 5.2, 0.4, 4.7, -2.6, 1.1], "r²SCAN": [6.1, 5.0, 0.4, 4.4, -2.6, 1.1]}, "relaxation_volume_Å3": {"HSE06": 5.1, "DD-r²SCAN": 4.2, "r²SCAN": 4.1}, "relaxation_volume_with_the_Fermi_level_at_the_conduction_band_Å3": {"HSE06": -4.1, "DD-r²SCAN": -5.2, "r²SCAN": -4.6}, "slopes_of_the_formation_energy": {"meV_per_%_of_biaxial_strain": {"(0 0 1)": {"HSE06": -113, "DD-r²SCAN": -112, "r²SCAN": -106}, "(0 1 0)": {"HSE06": -29, "DD-r²SCAN": -18, "r²SCAN": -15}, "(1 0 0)": {"HSE06": -4, "DD-r²SCAN": 8, "r²SCAN": 7}}, "meV_per_%_of_strain_under_uniaxial_stress": {"[1 1 0]": {"HSE06": -56, "DD-r²SCAN": -58, "r²SCAN": -56}, "[1 -1 0]": {"HSE06": -35, "DD-r²SCAN": -33, "r²SCAN": -30}, "[1 0 -1]": {"HSE06": -42, "DD-r²SCAN": -39, "r²SCAN": -37}, "[1 0 1]": {"HSE06": 19, "DD-r²SCAN": 24, "r²SCAN": 24}, "[0 1 -1]": {"HSE06": 48, "DD-r²SCAN": 60, "r²SCAN": 55}, "[0 1 1]": {"HSE06": -52, "DD-r²SCAN": -53, "r²SCAN": -49}}}}], "levels": [{"transition": "(0/-1)", "notes": ["These charges' lowest forms are different centres, on unlike sites, along unlike axes or with their parts exchanged. So this level and its shifts hold only if the defect can move from one to the other."], "above_the_valence_band_eV": {"HSE06": 4.82, "DD-r²SCAN": 5.45, "r²SCAN": 3.97}, "growth_of_its_distance_from_the_valence_band_meV_per_GPa": {"HSE06": 29, "DD-r²SCAN": 27, "r²SCAN": 27}, "growth_of_its_distance_from_the_conduction_band_meV_per_GPa": {"HSE06": 0, "DD-r²SCAN": 2, "r²SCAN": 0}}, {"transition": "(-1/-2)", "above_the_valence_band_eV": {"HSE06": 5.1, "DD-r²SCAN": 5.96, "r²SCAN": 4.34}, "growth_of_its_distance_from_the_valence_band_meV_per_GPa": {"HSE06": 26, "DD-r²SCAN": 25, "r²SCAN": 25}, "growth_of_its_distance_from_the_conduction_band_meV_per_GPa": {"HSE06": 3, "DD-r²SCAN": 4, "r²SCAN": 2}}], "agreement_of_the_methods": "Each of the defect's volumes and slopes has 3 methods. Of the 32 that aren't close to zero, they differ on the sign of 2 (the biaxial slope for the charge -1 on (0 1 0) and the biaxial slope for the charge -2 on (1 0 0)), and their range is a median 16% of the largest size. They agree on the order of the charges' volumes. With r²SCAN in VASP at 600 eV, on the same lattice, elastic constants and k-points, the relaxation volume of the charge 0 is -4.6 Å³ against -4.3, which differs by 2% of the host's volume per atom. Its dipole's components change by up to 0.4 eV and its principal values by 0.3, of at most 8.7.", "series_in_HSE06": {"hydrostatic_pressure": {"volume_change_%": [-1.5, 0.0, 1.5], "pressure_GPa": [2.31, 0.0, -2.16], "band_gap_eV": [5.75, 5.685, 5.621], "charge_0": {"change_in_formation_energy_meV": [-56, 0, 46], "mean_distance_from_Ge_to_its_3_nearest_O_Å": [2.014, 2.014, 2.015], "mean_distance_from_Hf_to_its_5_nearest_O_Å": [2.092, 2.1, 2.108]}, "charge_-1": {"change_in_formation_energy_meV": [7, 0, -16], "mean_distance_from_Hf_to_its_5_nearest_O_Å": [2.092, 2.099, 2.107], "mean_distance_from_Ge_to_its_2_nearest_O_Å": [1.92, 1.926, 1.932]}, "charge_-2": {"change_in_formation_energy_meV": [64, 0, -74], "mean_distance_from_Hf_to_its_5_nearest_O_Å": [2.091, 2.099, 2.106], "mean_distance_from_Ge_to_its_2_nearest_O_Å": [2.0, 2.012, 2.024]}, "(0/-1)_between_different_centres_above_the_valence_band_eV": [4.886, 4.823, 4.761], "(-1/-2)_above_the_valence_band_eV": [5.156, 5.099, 5.041]}, "biaxial_strain_on_(0 0 1)_unless_another_is_named": {"strain_%": [-2.0, -1.0, 0.0, 1.0, 2.0], "stress_GPa": [-4.82, -2.34, 0.0, 2.22, 4.31], "volume_change_per_unit_strain": 1.02, "band_gap_eV": [5.732, 5.714, 5.685, 5.617, 5.537], "rise_of_the_valence_top_beyond_its_mean_slope_meV": [33, 13, 0, 23, 56], "charge_0": {"plane": ["(1 0 0)", "(1 0 0)", null, "(0 0 1)", "(0 0 1)"], "change_in_formation_energy_meV": [-176, -82, 0, -32, -80], "mean_distance_from_Ge_to_its_3_nearest_O_Å": [1.992, 2.004, 2.014, 2.007, 1.999], "mean_distance_from_Hf_to_its_5_nearest_O_Å": [2.089, 2.095, 2.1, 2.104, 2.107]}, "charge_-1": {"plane": ["(1 0 0)", "(1 0 0)", null, "(0 0 1)", "(0 0 1)"], "change_in_formation_energy_meV": [-142, -65, 0, -99, -217], "mean_distance_from_Hf_to_its_5_nearest_O_Å": [2.086, 2.093, 2.099, 2.101, 2.103], "mean_distance_from_Ge_to_its_2_nearest_O_Å": [1.905, 1.915, 1.926, 1.926, 1.925]}, "charge_-2": {"plane": ["(1 0 0)", "(1 0 0)", null, "(0 0 1)", "(0 0 1)"], "change_in_formation_energy_meV": [-80, -29, 0, -162, -357], "mean_distance_from_Hf_to_its_5_nearest_O_Å": [2.085, 2.092, 2.099, 2.1, 2.101], "mean_distance_from_Ge_to_its_2_nearest_O_Å": [1.978, 1.995, 2.012, 2.014, 2.015]}, "(0/-1)_between_different_centres_above_the_valence_band_eV": [4.856, 4.84, 4.823, 4.756, 4.686], "(-1/-2)_above_the_valence_band_eV": [5.162, 5.135, 5.099, 5.036, 4.959]}, "uniaxial_stress_along_[1 1 0]_unless_another_is_named": {"strain_%": [-1.0, 0.0, 1.0], "stress_GPa": [-1.86, 0.0, 1.8], "volume_change_per_unit_strain": 0.41, "band_gap_eV": [5.696, 5.685, 5.658], "rise_of_the_valence_top_beyond_its_mean_slope_meV": [5, 0, 8], "charge_0": {"direction": ["[0 1 -1]", null, "[1 1 0]"], "change_in_formation_energy_meV": [-69, 0, -23], "mean_distance_from_Ge_to_its_3_nearest_O_Å": [2.008, 2.014, 2.009], "mean_distance_from_Hf_to_its_5_nearest_O_Å": [2.1, 2.1, 2.101]}, "charge_-1": {"direction": ["[0 1 -1]", null, "[1 1 0]"], "change_in_formation_energy_meV": [-71, 0, -62], "mean_distance_from_Hf_to_its_5_nearest_O_Å": [2.095, 2.099, 2.099], "mean_distance_from_Ge_to_its_2_nearest_O_Å": [1.916, 1.926, 1.926]}, "charge_-2": {"direction": ["[0 1 -1]", null, "[1 1 0]"], "change_in_formation_energy_meV": [-63, 0, -74], "mean_distance_from_Hf_to_its_5_nearest_O_Å": [2.094, 2.099, 2.098], "mean_distance_from_Ge_to_its_2_nearest_O_Å": [1.998, 2.012, 2.014]}, "(0/-1)_between_different_centres_above_the_valence_band_eV": [4.821, 4.823, 4.784], "(-1/-2)_above_the_valence_band_eV": [5.107, 5.099, 5.087]}}, "run_times": ["HSE06 relaxation and search for lower states of the perfect supercell, in our DFT code (160 atoms): 39 s on one H200.", "HSE06 relaxation and search for lower states, in our DFT code, 3 runs (160 atoms): 41 to 47 s each on one H100.", "HSE06 relaxations and searches for lower states under strain of the perfect supercell, in our DFT code, 4 runs (160 atoms): 63 to 134 s each on one H200.", "HSE06 relaxations and searches for lower states under strain of the perfect supercell, in our DFT code (160 atoms): 76 s on one H100.", "HSE06 relaxations and searches for lower states under strain, in our DFT code, 3 runs (160 atoms): 291 to 333 s each on one H100.", "DD-r²SCAN relaxation and search for lower states of the perfect supercell, in our DFT code (160 atoms): 51 s on one H200.", "DD-r²SCAN relaxation and search for lower states, in our DFT code, 3 runs (160 atoms): 60 to 73 s each on one H100.", "r²SCAN relaxation and search for lower states of the perfect supercell, in our DFT code (160 atoms): 117 s on 16 vCPUs (AMD EPYC).", "r²SCAN relaxation and search for lower states, in our DFT code, 3 runs (160 atoms): 243 to 502 s each on 16 vCPUs (AMD EPYC 9755, Intel Xeon 6975P-C)."]}